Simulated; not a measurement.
{"formula": "Ca3Al2(SeO3)6", "space_group": "R-3c", "property": "phonon spectrum", "method": {"name": "harmonic phonons by finite displacements in r²SCAN", "program": "The DFT code for the forces and phonopy 4.13 for the interpolation, with our own scripts for the force constants and sums", "known_error": "In our tests of r²SCAN on insulators without moments, the highest optical frequency at Γ, without any longitudinal shift, was typically 1.3% from the measured one (91 crystals) and the entropy at 298 K 1.2% (62), with nine in ten within about 6 and 4%, but one soft polar mode was 30% too low."}, "notes": ["The force constants are from frozen waves at 4 distinct wavevectors, on a superlattice that is at least 16 Å across.", "The LO–TO splitting is from Born charges and ε∞ found by perturbation theory with r²SCAN.", "The optical frequencies at Γ are without the shift of the longitudinal modes.", "The sums over the modes are given whether or not the crystal survives to each temperature, and leave out anharmonicity and thermal expansion.", "An instability between the calculated wavevectors could be missed, as could a weak one to a uniform strain.", "The Debye temperature is that of a Debye spectrum with the same mean frequency, and can lie far from the usual one, which rests on the sound waves.", "The dispersion's lines are in the reciprocal axes of the conventional cell, and run from Γ up to the wave that doubles the primitive cell. A point with * is interpolated, which is least sure for the lowest branches, and can make a real mode imaginary. At ζ = 0 the longitudinal modes have their shift for that direction. Only the lowest and the highest modes are listed, and … stands for the rest.", "Wavevectors q are in the reciprocal axes of the conventional cell.", "The remaining notes are on the crystal's structure and ground state.", "The gap in r²SCAN is typically 20 to 30% too narrow, by our tests."], "values": {"has_imaginary_modes": false, "highest_frequency_cm-1": 881, "optical_frequencies_at_gamma_cm-1": [69, 69, 75, 82, 82, 95, 95, 100, 100, 103, 113, 116, 116, 118, 118, 123, 129, 129, 131, 133, 133, 141, 141, 144, 153, 153, 153, 156, 156, 158, 161, 161, 164, 167, 173, 173, 177, 178, 178, 178, 178, 179, 186, 189, 197, 205, 205, 215, 215, 217, 217, 217, 217, 217, 222, 222, 228, 231, 231, 233, 237, 237, 240, 241, 242, 242, 246, 246, 250, 258, 258, 264, 264, 264, 283, 292, 293, 293, 298, 298, 299, 310, 310, 312, 312, 318, 327, 330, 330, 339, 339, 343, 361, 361, 363, 367, 368, 368, 384, 401, 401, 404, 404, 426, 428, 429, 434, 435, 435, 436, 436, 444, 444, 445, 445, 490, 495, 498, 498, 501, 501, 504, 507, 516, 516, 530, 530, 540, 542, 548, 548, 560, 560, 560, 597, 653, 653, 659, 659, 663, 692, 693, 693, 711, 711, 737, 737, 737, 737, 752, 752, 763, 763, 763, 765, 776, 778, 824, 832, 848, 848, 848, 848, 854, 854, 857, 857, 864, 868, 873, 876], "highest_longitudinal_frequency_at_gamma_cm-1": 881, "frequencies_at_zone_boundary_cm-1": {"q = (0, 0, 3/2)": [41, 41, 41, 41, 52, 52, 95, 95, 95, 95, 104, 104, 104, 104, 104, 104, 126, 126, 126, 126, 131, 131, 136, 136, 136, 136, 147, 147, 154, 154, 154, 154, 164, 164, 167, 167, 167, 167, 175, 175, 178, 178, 178, 178, 179, 179, 197, 197, 210, 210, 210, 210, 217, 217, 217, 217, 222, 222, 227, 227, 236, 236, 236, 236, 241, 241, 242, 242, 242, 242, 244, 244, 261, 261, 261, 261, 273, 273, 296, 296, 300, 300, 300, 300, 307, 307, 307, 307, 324, 324, 336, 336, 336, 336, 356, 356, 364, 364, 364, 364, 388, 388, 404, 404, 404, 404, 428, 428, 435, 435, 435, 435, 439, 439, 444, 444, 444, 444, 492, 492, 500, 500, 500, 500, 508, 508, 522, 522, 522, 522, 541, 541, 555, 555, 555, 555, 597, 597, 656, 656, 656, 656, 694, 694, 702, 702, 702, 702, 737, 737, 737, 737, 758, 758, 758, 758, 764, 764, 780, 780, 828, 828, 848, 848, 848, 848, 856, 856, 856, 856, 870, 870, 880, 880], "q = (0, 1/2, 1)": [45, 64, 72, 72, 77, 81, 84, 85, 93, 96, 97, 99, 107, 110, 111, 112, 117, 120, 122, 123, 124, 127, 130, 132, 134, 139, 140, 146, 151, 151, 153, 159, 161, 162, 164, 164, 167, 168, 171, 175, 177, 181, 183, 186, 187, 188, 191, 195, 196, 204, 208, 209, 215, 217, 218, 220, 221, 222, 222, 223, 225, 232, 237, 239, 242, 242, 245, 248, 249, 250, 253, 253, 254, 260, 268, 272, 274, 284, 284, 287, 289, 290, 301, 306, 311, 316, 317, 319, 321, 328, 329, 331, 333, 346, 346, 347, 360, 361, 363, 370, 376, 376, 388, 403, 405, 410, 421, 425, 427, 428, 432, 434, 439, 445, 449, 449, 456, 461, 495, 497, 500, 502, 504, 505, 506, 513, 514, 514, 521, 532, 536, 544, 546, 550, 552, 569, 579, 587, 656, 660, 662, 666, 672, 676, 711, 714, 715, 717, 726, 728, 741, 743, 757, 761, 764, 768, 769, 774, 775, 789, 827, 830, 847, 851, 853, 855, 855, 855, 858, 865, 867, 870, 870, 872], "q = (1/2, 0, 1/2)": [59, 59, 66, 66, 74, 74, 89, 89, 98, 98, 102, 102, 105, 105, 115, 115, 115, 115, 121, 121, 127, 127, 130, 130, 138, 138, 142, 142, 150, 150, 158, 158, 162, 162, 165, 165, 167, 167, 172, 172, 178, 178, 185, 185, 186, 186, 193, 193, 202, 202, 208, 208, 214, 214, 219, 219, 221, 221, 224, 224, 226, 226, 239, 239, 242, 242, 246, 246, 248, 248, 253, 253, 263, 263, 265, 265, 278, 278, 286, 286, 290, 290, 308, 308, 310, 310, 316, 316, 323, 323, 332, 332, 340, 340, 346, 346, 361, 361, 366, 366, 378, 378, 395, 395, 405, 405, 422, 422, 427, 427, 434, 434, 444, 444, 448, 448, 457, 457, 495, 495, 502, 502, 505, 505, 510, 510, 518, 518, 525, 525, 528, 528, 557, 557, 564, 564, 580, 580, 659, 659, 662, 662, 678, 678, 709, 709, 718, 718, 728, 728, 742, 742, 757, 757, 765, 765, 777, 777, 779, 779, 830, 830, 848, 848, 854, 854, 856, 856, 862, 862, 867, 867, 872, 872]}, "dispersion_cm-1": {"(ζ, 0, 0)": {"ζ = 0": [0, 0, 0, 69, 69, 75, 82, 82, 95, 95, 100, 100, 103, 113, 116, 116, 117, 117, 123, 129, 129, "…", 864, 868, 868, 873, 876], "ζ = 3/4*": [32, 40, 47, 70, 79, 82, 87, 88, 90, 94, 96, 101, 103, 106, 110, "…", 860, 869, 870, 874, 875], "ζ = 3/2": [45, 64, 72, 72, 77, 81, 84, 85, 93, 96, 97, 99, 107, 110, 111, "…", 865, 867, 870, 870, 872]}, "(ζ, ζ, 0)": {"ζ = 0": [0, 0, 0, 69, 69, 75, 82, 82, 95, 95, 100, 100, 103, 113, 116, 116, 117, 117, 123, 129, 129, "…", 864, 868, 868, 873, 876], "ζ = 1/3*": [56, 57, 72, 73, 78, 80, 87, 89, 93, 95, 95, 99, 107, 108, 111, "…", 860, 868, 868, 872, 872], "ζ = 1/2": [45, 64, 72, 72, 77, 81, 84, 85, 93, 96, 97, 99, 107, 110, 111, "…", 865, 867, 870, 870, 872]}, "(0, 0, ζ)": {"ζ = 0": [0, 0, 0, 69, 69, 75, 82, 82, 95, 95, 100, 100, 103, 113, 116, 116, 117, 117, 123, 129, 129, 131, 133, 133, 141, 141, "…", 857, 857, 868, 873, 876, 881], "ζ = 3/4*": [21, 21, 27, 59, 59, 69, 89, 89, 97, 97, 98, 98, 103, 110, 111, 111, 122, 122, 127, 128, 128, 132, 134, 134, "…", 857, 857, 869, 871, 878, 881], "ζ = 3/2": [41, 41, 41, 41, 52, 52, 95, 95, 95, 95, 104, 104, 104, 104, 105, 105, 126, 126, 126, 126, 131, 131, 136, 136, 136, 136, 147, 147, 154, 154, 154, 154, 164, 164, 167, 167, 167, 167, 175, 175, 178, 178, 178, 178, 179, 179, "…", 828, 828, 848, 848, 848, 848, 856, 856, 856, 856, 870, 870, 880, 880]}}, "density_of_states": {"bin_width_cm-1": 50, "percent_of_modes": [1, 6, 10, 12, 12, 7, 8, 5, 7, 3, 7, 3, 0, 4, 4, 5, 2, 6]}, "mean_frequency_cm-1": 383, "mean_frequency_by_element_cm-1": {"Ca": 197, "Al": 399, "Se": 263, "O": 453}, "debye_temperature_of_the_mean_frequency_K": 736, "widest_gap_cm-1": 56, "branch_groups": [{"branches": 118, "range_cm-1": [0, 461], "kinetic_energy_percent": {"O": 53, "Se": 25, "Ca": 15}}, {"branches": 20, "range_cm-1": [490, 597], "kinetic_energy_percent": {"O": 73, "Al": 17}}, {"branches": 14, "range_cm-1": [653, 745], "kinetic_energy_percent": {"O": 85, "Se": 14}}, {"branches": 8, "range_cm-1": [751, 800], "kinetic_energy_percent": {"O": 87, "Se": 13}}, {"branches": 2, "range_cm-1": [824, 832], "kinetic_energy_percent": {"O": 89, "Se": 11}}, {"branches": 12, "range_cm-1": [847, 881], "kinetic_energy_percent": {"O": 86, "Se": 13}}], "zero_point_energy_meV_per_atom": 71.3, "vibrational_free_energy_meV_per_atom": {"50 K": 71, "100 K": 70, "200 K": 61, "298 K": 44, "600 K": -40, "1000 K": -207}, "vibrational_entropy_J_per_K_mol_atoms": {"50 K": 1.2, "100 K": 4.8, "200 K": 12.5, "298 K": 19.1, "600 K": 33.7, "1000 K": 45.8}, "isochoric_heat_capacity_J_per_K_mol_atoms": {"50 K": 2.8, "100 K": 7.8, "200 K": 14.6, "298 K": 18.4, "600 K": 22.8, "1000 K": 24.1}, "isochoric_specific_heat_at_298_K_J_per_g_K": 0.571, "mean_on_site_force_constant_N_per_m": {"Ca": 103, "Al": 283, "Se": 568, "O": 247}, "rms_displacement_along_one_axis_at_298_K_Å": {"Ca": 0.092, "Al": 0.077, "Se": 0.081, "O": 0.096}, "rms_displacement_along_one_axis_at_0_K_Å": {"Ca": 0.05, "Al": 0.045, "Se": 0.038, "O": 0.059}, "rms_displacement_by_axis_at_298_K_Å": {"Ca": {"c": 0.1, "perpendicular to c": 0.087}, "Al": {"c": 0.086, "perpendicular to c": 0.073}, "Se": {"c": 0.085, "perpendicular to c": 0.079}, "O": {"c": 0.111, "perpendicular to c": 0.088}}}, "structure": {"cell": {"a": 8.452, "c": 38.106}, "sites": [["Ca", "18e", 0.4112, 0, 0.25], ["Al", "6a", 0, 0, 0.25], ["Al", "6b", 0, 0, 0], ["Se", "36f", 0.0058, 0.2905, 0.8039], ["O", "36f", 0.0504, 0.1982, 0.0305], ["O", "36f", 0.057, 0.2263, 0.3899], ["O", "36f", 0.0925, 0.213, 0.2207]], "relaxed_in": "r²SCAN", "starting_structure": "a guess, made by putting other elements into another crystal's structure, and relaxing or resizing it with learned potentials"}, "ground_state": {"method": "r²SCAN", "program": "dft", "energy_above_hull_meV_per_atom": 0, "magnetic_order": "none"}, "notes_on_the_results": {"notes": ["The zone's boundary is listed only where a wave doubles the cell. The softest mode there has 51% of its kinetic energy on Se, 31% on O and 13% on Ca, and moves the atoms mostly perpendicular to c."]}, "run_times": {"this_property": ["r²SCAN single point, 138 runs: from 21 s (58 atoms, 32 k-points) to 4.4 min (116 atoms, 16 k-points) on 16 vCPUs, summing to 5.4 h.", "r²SCAN DFPT permittivity and Born charges with their ground state (58 atoms, 16 k-points, further k-points of its own for the field's response): 30 s on 16 vCPUs (Intel Xeon).", "phonopy, phonon spectrum and thermal properties from given force constants (58 atoms): 21 s on 4 vCPUs (AMD EPYC).", "phonopy, phonon density of states from given force constants (58 atoms): 8 s on 4 vCPUs (AMD EPYC).", "phonopy, phonon dispersion from given force constants (58 atoms): 3 s on 4 vCPUs (AMD EPYC).", "Together these used 86 vCPU-hours."]}}